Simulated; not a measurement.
{"formula": "LiPd2S3", "space_group": "R-3m", "property": "Bader charges", "method": {"name": "r²SCAN+rVV10, with Bader's analysis of the density", "program": "our DFT code", "known_error": "In our tests on over 100 crystals, our DFT code's and VASP's mean charges of an element differed by 0.01 e in the median, and by about 0.3 e at most, in perchlorates, where our DFT code's match a calculation with all the electrons."}, "notes": ["Sites are numbered by element in the order of the structure's list, and are given only where an element's atoms differ by 0.05 e or more.", "A Bader charge is not an oxidation state: in a salt it's usually smaller, and in an alloy it also counts how the atoms share the space.", "Our own script averages the atoms' charges, and gives any maximum of the density on a bond between two like atoms of a non-metal or metalloid to those atoms."], "caution": "The crystal's structure or ground state is in some doubt; see the notes after the results.", "structure": {"cell": {"a": 6.904, "c": 16.311}, "sites": [["Li", "6c", 0, 0, 0.1795], ["Pd", "3a", 0, 0, 0], ["Pd", "9e", 0.5, 0, 0], ["S", "18h", 0.1641, 0.8359, 0.5901]], "relaxed_in": "r²SCAN+rVV10", "starting_structure": "a guess, made by putting other elements into a structure that a learned potential had relaxed, and scaling its cell"}, "values": {"mean_charges_e": {"Li": 0.91, "Pd": 0.33, "S": -0.53}, "charges_of_unlike_sites_e": {"Pd1": 0.53, "Pd2": 0.27}, "mean_basin_volumes_Å3": {"Li": 4.5, "Pd": 18.7, "S": 23.4}}, "ground_state": {"method": "r²SCAN+rVV10", "program": "our DFT code", "energy_above_hull_meV_per_atom": 122, "magnetic_order": "none"}, "notes_on_the_results": {"notes": ["The remaining notes are on the crystal's structure and ground state.", "At its size, the gap in r²SCAN+rVV10 is typically 20 to 40% too narrow, by our tests, and can be under half the real one."]}, "run_times": {"this_property": ["Our DFT code, r²SCAN+rVV10 single point with Bader charges (12 atoms, 6×6×6 k-mesh): 45 s on 4 vCPUs (Intel Xeon)."]}}